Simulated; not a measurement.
{"property": "binding of a point defect to a dislocation", "host": "W", "host_structure": "bcc", "dislocation": "1/2⟨111⟩ edge dislocation", "burgers_vector": "1/2⟨111⟩, 2.73 Å long", "line": "⟨112⟩", "glide_plane": "{110}", "defect": "interstitial S", "series": ["Interstitials at the 1/2⟨111⟩ edge dislocation in W, by defect", "Interstitial S at the dislocations of W, by dislocation", "Interstitial S at the 1/2⟨111⟩ edge dislocation in bcc elements, by host"], "definition": "The defect's energy in the perfect crystal less that at its best place found at the core, each over the same cell without it, so that a positive value means attraction. The defect is defined by the atoms added and removed, and may take any shape.", "cell": "A periodic cell of 609 atoms, 7.7 Å long along the line, has two straight dislocations of opposite sign. Each lies 24 Å from the nearest other, and the cell was strained to cancel its mean normal stresses across the line, which leaves shear stresses of up to 0.2 GPa. One dislocation takes the defect.", "method": "Plane-wave PAW DFT in our DFT code, at 0 K, with no vibrations or spin–orbit coupling. Every run has a cutoff of 330 eV (the middle of its fade, and below the program's default for many elements), with our DFT code's larger frozen core for W, and Gaussian smearing of 0.25 eV. PBEsol relaxed the structures, at its own lattice. The values in r²SCAN and RPBE are single points on those, scaled to each one's own volume. Each supercell's energy follows our DFT code's search for lower electronic states, magnetic ones included. The reference is a perfect supercell of 216 atoms with the same length along the line. Forces are under 0.02 eV/Å, with the atoms over 11 Å across the line from the defect held, on a 1×1×2 k-mesh that is shifted by a quarter step. Half-shifted meshes of 2×2×8 and 3×3×8 in the two cells, run from the same moments with no new search, change PBEsol's binding by +0.15 eV, which is added to each method's value. They also decide between places within 0.08 eV.", "search": "At the core the learned potential PET-MAD made 88 relaxations, from unlike hollows and other places and from random leaps. DFT relaxed 3 structures: the lowest of those. The perfect crystal was searched likewise, with 1 in DFT.", "known_errors": "This kind of calculation narrowly missed its check against measurements. r²SCAN gave 9 of 13 bindings within a factor of 1.5 (median error 18%), while H in Al, N in Fe, O in Ta and Ag in Al were 36 to 70% too weak. Differences between like cases had 13 of 16 signs right, but a median error of 53%, where 50% was allowed. That covers only the hosts Al, Fe, Ni, Cu, Ag, Ta and W. In a test with embedded-atom potentials, this cell bound a vacancy 6% more strongly in W and 2% more strongly in Fe than a cell over twice as wide. In 5 DFT repeats, a line at least half as long again changed the binding by 0.015 eV (3%) on average. In 11 random cases, a search twice as wide and from another seed changed none by over 0.03 eV (3%). On nine bindings in Al, Cu, Mo and W, eight of them in smaller cells, r²SCAN in VASP differed by 0.012 eV (2%) on average, and by at most 0.035 eV (9%). On 27 in Al, Nb and Ta it differed by 0.029 eV (4%) on average, and most for Fe, whose moments differed too: by 0.12 eV (14%) in Ta, and by 0.23 eV in Nb, where our DFT code found no binding. In 58 tests of r²SCAN, PBEsol and RPBE on small cells, these settings gave forces within 0.5% of those at 600 eV with the default cores.", "binding_energy_eV": {"PBEsol": 6.16, "r²SCAN": 6.38, "RPBE": 5.94}, "agreement": "All find attraction. They span 0.44 eV, or 7% of their mean size.", "structures_in_PBEsol": {"about": "Of the main states. Atoms are given in Å from the guest, with z along the line, and at the core y normal to {110}. The crystal's nearest neighbours are 2.73 Å apart. An interstitial's clean site is the six nearest atoms of the clean cell. A Löwdin charge depends on its basis, and suits only a comparison of the two places.", "clean_core": {"atoms_unlike_the_crystal's_by_common_neighbour_analysis_in_7.73_ang_of_line": {"other": 12}}, "at_the_core": {"ang_from_the_core's_middle": 1.5, "side": "away from the extra half-plane (stretched)", "clean_site's_Voronoi_volume_percent_over_the_crystal's": 7.8, "nearest_atoms": "6 W at 2.27–2.58 Å", "host_atoms_that_moved_over_0.3_bonds": 0, "Lowdin_charge_e": 0.17, "moment_added_to_the_cell_muB": 0.0, "atoms": ["S 0.00 0.00 0.00", "W -2.03 0.28 0.98", "W 1.30 0.23 -1.93", "W 2.14 0.29 0.91", "W 1.01 -2.13 -0.41", "W -0.37 2.40 -0.42", "W -1.52 -2.04 -0.42", "W -0.67 -2.07 2.17", "W -2.75 0.36 -1.73", "W 0.62 2.41 2.17", "W 1.83 -2.05 2.22", "W -0.62 0.31 3.54", "W 0.16 -2.07 -3.00", "W 2.71 2.52 -0.44", "W 3.52 -1.92 -0.38", "W -1.40 2.47 -2.95"]}, "in_the_perfect_crystal": {"nearest_atoms": "6 W at 2.12–2.30 Å", "host_atoms_that_moved_over_0.3_bonds": 0, "Lowdin_charge_e": 0.38, "moment_added_to_the_cell_muB": 0.0, "atoms": ["S 0.00 0.00 0.00", "W -1.23 1.49 -0.89", "W 1.23 -1.49 0.89", "W 0.01 1.16 1.98", "W -0.01 -1.16 -1.98", "W 1.88 1.15 -0.64", "W -1.88 -1.15 0.64", "W 0.90 1.15 -3.22", "W -0.90 -1.15 3.22", "W 2.78 -1.15 -1.88", "W -2.78 1.15 1.88", "W 0.90 3.39 0.63", "W -0.90 -3.39 -0.63", "W 2.76 1.10 1.96", "W -2.77 -1.10 -1.97", "W -1.87 3.45 0.66", "W 1.87 -3.45 -0.66", "W 0.02 3.44 -1.99", "W -0.02 -3.44 1.99", "W 3.76 -1.13 0.68", "W -3.76 1.13 -0.68", "W 1.87 -1.13 3.34", "W -1.87 1.13 -3.34"]}}, "run_times": ["PBEsol relaxation of the host alone in the dipole's cell, with a search for lower electronic states, in our DFT code (609 atoms): 160 s on one H200.", "a search of a defect's sites and shapes, with the learned potential PET-MAD, 2 runs (216 to 609 atoms): 360 to 624 s each on 16 vCPUs (AMD EPYC, Intel Xeon).", "PBEsol relaxation of the defect in the dipole's cell, with a search for lower electronic states, in our DFT code, 3 runs (610 atoms): 133 to 146 s each on one H100.", "PBEsol single point of the host alone in the dipole's cell, on a finer mesh, in our DFT code (609 atoms): 91 s on one H200.", "PBEsol single point of the defect in the dipole's cell, on a finer mesh, in our DFT code (610 atoms): 90 s on one H100.", "r²SCAN single point of the defect in the dipole's cell, with a search for lower electronic states, in our DFT code (610 atoms): 196 s on one H100.", "r²SCAN single point of the host alone in the dipole's cell, with a search for lower electronic states, in our DFT code (609 atoms): 192 s on one H200.", "RPBE single point of the defect in the dipole's cell, with a search for lower electronic states, in our DFT code (610 atoms): 110 s on one H100.", "RPBE single point of the host alone in the dipole's cell, with a search for lower electronic states, in our DFT code (609 atoms): 109 s on one H200.", "PBEsol relaxation of the host alone in the perfect supercell, with a search for lower electronic states, in our DFT code (216 atoms): 879 s on 8 vCPUs (AMD EPYC).", "PBEsol relaxation of the defect in the perfect supercell, with a search for lower electronic states, in our DFT code (217 atoms): 22 s on one H100.", "PBEsol single point of the host alone in the perfect supercell, on a finer mesh, in our DFT code (216 atoms): 26 s on one H200.", "PBEsol single point of the defect in the perfect supercell, on a finer mesh, in our DFT code (217 atoms): 28 s on one H100.", "r²SCAN single point of the defect in the perfect supercell, with a search for lower electronic states, in our DFT code (217 atoms): 37 s on one H100.", "r²SCAN single point of the host alone in the perfect supercell, with a search for lower electronic states, in our DFT code (216 atoms): 1,447 s on 8 vCPUs (AMD EPYC).", "RPBE single point of the defect in the perfect supercell, with a search for lower electronic states, in our DFT code (217 atoms): 19 s on one H100.", "RPBE single point of the host alone in the perfect supercell, with a search for lower electronic states, in our DFT code (216 atoms): 934 s on 8 vCPUs (AMD EPYC)."]}